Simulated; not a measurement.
{"material": "Fm-3m PrH₂(110) on Fd-3m La₂Zr₂O₇(110)", "family": "metals on semiconductors and insulators", "design": {"substrate": "La2Zr2O7", "film": "PrH2", "fit": 1}, "method": "One abrupt interface between two stoichiometric slabs in vacuum, at 0 K, with the film strained to the substrate. Indices are on the axes of each space group's standard setting. Each crystal was relaxed beforehand in r²SCAN+rVV10 in VASP. The learned potential PET-MAD ranked its faces and endings, and with D3 chose the arrangement, and but for magnetic metals and some other magnets set the film's thinning and inner displacements and each slab's far face, which DFT holds as they are. r²SCAN+rVV10 in our DFT code (PAW, 480 eV, dipole correction) relaxed up to 6 Å on each side of the interface, and the same atoms of each slab alone, for up to three pairs of endings. The values are those of the pair with the highest work of separation less the cost of its two cuts, which is the potential's less what the bare slabs gain in DFT. Band edges are those of the unstrained bulk crystals in HSE06, plus any spin–orbit shift from r²SCAN in VASP, lined up by the atoms' potentials in each slab's middle, and followed to the interface along any field there.", "check_against_measurements": {"summary": "The barriers were compared with published measurements on 249 pairs, whatever face was measured and with a pair's two barriers related by its measured gap, and were 0.45 eV off for electrons and 0.53 for holes (root mean square), with the largest misses on wide gaps. Their differences between two substrates under one metal beat predicting none, though for electrons only narrowly without the gaps of over 5 eV, but those between two metals on one substrate didn't: they were 0.44 eV off against 0.38, though 70% of those measured at 0.2 eV or more had the right sign. The works were compared with those of 62 pairs, mostly from liquid drops on ceramics or glass and then raised by 28% (the median by which the solid metals' calculated surface energies exceed their liquids' measured surface tensions), and were 0.76 J/m² too high on average, most of all on nitrides, SiC and diamond, and their differences were worse than predicting none (1.04 against 0.54 J/m²). The dipole is unchecked. Where two metals' barriers were calculated to differ by 0.65 eV or more, the measured difference was typically a third of that, so a ranking of metals is the calculation's, and may not hold in real contacts. The 25 electron barriers that were calculated at 0.6 eV or less, with 1.5 eV or more for holes, were 0.5 eV too low on average. About a fifth of the library was added after this comparison: most of its magnets, ordered alloys and semimetals, every crystal of over 24 atoms, and those with Pr, Nd or a noble gas. Eleven electron barriers with those metals, seven of them Cr's, were then 0.77 eV off, or 0.43 without Cr on BN, which was 2.2 eV too low. Three more were stopped unfinished.", "properties": {"electron barrier": {"bar": "missed, with an error in a change of substrate of 0.63 eV, against a bar of 0.40 and 1.31 for predicting no change", "least_change_taken_as_resolved": "0.65 eV"}, "hole barrier": {"bar": "missed, with an error in a change of substrate of 0.80 eV, against a bar of 0.40 and 1.71 for predicting no change", "least_change_taken_as_resolved": "0.8 eV"}}, "failed": {"a barrier's change between two metals on one substrate": "an error of 0.44 eV, against a bar of 0.40 and 0.38 for predicting no change", "work of separation": "an error in a change of 1.04 J/m², against a bar of 0.45 and 0.54 for predicting no change"}}, "known_limit": "Against measurements of liquid metals on crystals with a gap, this method's works of separation did worse than predicting no change. They are those of ideal, clean faces, and can be many times the measured ones, above all on diamond, SiC and nitrides. Our DFT code often warns that a k-mesh, which is shifted off Γ, lacks the crystal's symmetry. For 107 bulk crystals with that warning, the HSE06 gaps were within 0.1 eV of VASP's. Its effect on the slabs is untested.", "warnings": ["The 4f electrons of Pr are held in the core, as for a trivalent atom, by pslibrary's PAW files with an added f projector that was set by agreement with VASP.", "Nothing tests how far the two crystals would react in time, or whether this interface could be grown. Other faces, endings or oxygen contents can give very different values."], "caution": "Some of these results are doubtful; see the notes after them.", "substrate": {"formula": "La2Zr2O7", "space_group": "Fd-3m", "lattice_lengths_A": [10.784, 10.784, 10.784], "face": "(110)", "cells_in_the_ending": 1, "outer_planes_before_relaxing": "O₂, LaZr at 0.3 Å, O₂ at 0.7 Å, La₂Zr₂O₆ at 2.2 Å (the cut goes through a plane of O₄, and leaves it partly filled, with O₂)", "on_the_relaxed_bare_face": "each element's outermost atom lies at a depth of 0.0 Å for O, 0.2 Å for La and 0.3 Å for Zr", "hse06_gap_eV": 5.55, "r2scan_rvv10_gap_without_spin_orbit_coupling_eV": 4.49, "spin_orbit_coupling_included": true, "bare_ionisation_energy_eV": 6.65, "bare_electron_affinity_eV": 1.1}, "film": {"formula": "PrH2", "space_group": "Fm-3m", "lattice_lengths_A": [5.542, 5.542, 5.542], "face": "(110)", "cells_in_the_ending": 1, "outer_planes_before_relaxing": "PrH₂, PrH₂ at 2.0 Å", "on_the_relaxed_bare_face": "each element's outermost atom lies at a depth of 0.0 Å for H and 0.2 Å for Pr", "note": "The lattice lengths are the unstrained crystal's, and the bare levels the strained film's.", "bare_work_function_eV": 1.73}, "fit": "4 cells of PrH₂(110) on 1 of La₂Zr₂O₇(110), with [1-10] along [1-10], in 82.2 Å² and 182 atoms; the film is strained by −2.7% and −2.7% in the plane and +1.5% along its normal", "values": {"electron_barrier_eV": 1.21, "hole_barrier_eV": 4.34, "work_of_separation_J_per_m2": 1.4, "shortest_distance_across_A": 2.1, "interface_dipole_eV": -0.58}, "standard_errors": {}, "definitions": {"electron_barrier_eV": "The substrate's conduction edge less the Fermi level.", "hole_barrier_eV": "The Fermi level less the substrate's valence edge.", "work_of_separation_J_per_m2": "The energy to part the interface into two relaxed slabs, with the film still strained.", "shortest_distance_across_A": "The shortest distance between an atom of the substrate and one of the film.", "interface_dipole_eV": "How far joining raises the film's levels against the substrate's, from where a common vacuum level puts them."}, "search": ["the learned potential PET-MAD, with D3's dispersion, relaxed 32 placings, and has a work of separation of 1.54 J/m² for this one", "La₂Zr₂O₇ ends, before relaxing and in one cell of its face, in O₂, LaZr at 0.3 Å, O₂ at 0.7 Å, La₂Zr₂O₆ at 2.2 Å (the cut goes through a plane of O₄, and leaves it partly filled, with O₂)", "PrH₂ ends, before relaxing and in one cell of its face, in PrH₂, PrH₂ at 2.0 Å", "the potential has no spin, and was given La in place of Pr"], "other_endings": [], "bonding": "shortest distance across 2.10 Å (H–Zr, the film's atom first); contacts within 1.17 times their covalent radii and 0.7 Å of both atoms' shortest: H–Zr 2.4 per nm² at 2.10–2.11 Å, Pr–O 4.9 per nm² at 2.41–2.45 Å, H–La 2.4 per nm² at 2.42–2.47 Å", "structure": {"cell_A": [[7.625, 0.0, 0.0], [0.0, 10.784, 0.0], [0.0, 0.0, 44.8]], "symbols": "O O La Zr O O La La Zr Zr O O O O O O O O O O La La Zr Zr O O O O La La Zr Zr O O O O O O O O O O La La Zr Zr O O O O La La Zr Zr O O O O O O O O O O La La Zr Zr O O O O La La Zr Zr O O O O O O O O O O La La Zr Zr O O O O La La Zr Zr O O O O O O O O La Zr O O Pr H H Pr H H Pr H H Pr H H Pr H H Pr H H Pr H H Pr H H Pr H H Pr H H Pr H H Pr H H Pr H H Pr H H Pr H H Pr H H Pr H H Pr H H Pr H H Pr H H Pr H H Pr H H Pr H H Pr H H", "substrate_atoms": 110, "positions_from_the_learned_potential_A": [[5.93, 8.13, 6.69], [1.7, 8.14, 6.68], [3.81, 9.62, 6.91], [7.62, 9.26, 7.01], [1.49, 0.01, 7.23], [6.13, 0.01, 7.23], [1.93, 6.74, 8.69], [5.7, 6.74, 8.68], [1.81, 1.2, 8.85], [5.82, 1.2, 8.85], [3.81, 8.34, 8.72], [0.0, 5.55, 8.83], [0.0, 2.13, 8.78], [3.81, 0.68, 8.55], [0.0, 8.57, 8.84], [3.81, 5.23, 8.76], [1.6, 10.75, 10.37], [2.25, 2.71, 10.23], [5.37, 2.71, 10.22], [6.03, 10.75, 10.37], [7.62, 4.05, 10.53], [3.81, 9.31, 10.76], [7.62, 9.36, 10.75], [3.81, 4.12, 10.53], [6.03, 8.11, 11.01], [5.38, 5.39, 11.04], [2.24, 5.39, 11.04], [1.6, 8.11, 11.01], [5.72, 1.35, 12.57], [1.91, 1.35, 12.57], [5.72, 6.74, 12.57], [1.91, 6.74, 12.57], [0.0, 2.7, 12.57], [3.81, 0.0, 12.57], [3.81, 7.63, 12.57], [0.0, 5.85, 12.57], [3.81, 3.16, 12.57], [0.0, 10.32, 12.57], [5.39, 5.39, 14.15], [6.05, 8.09, 14.15], [1.58, 8.09, 14.15], [2.23, 5.39, 14.15], [3.81, 9.44, 14.48], [0.0, 4.04, 14.48], [3.81, 4.04, 14.48], [0.0, 9.44, 14.48], [2.23, 2.7, 14.81], [1.58, 0.0, 14.81], [6.05, 0.0, 14.81], [5.39, 2.7, 14.81], [1.91, 6.74, 16.39], [5.72, 6.74, 16.39], [1.91, 1.35, 16.39], [5.72, 1.35, 16.39], [3.81, 8.09, 16.39], [0.0, 5.39, 16.39], [0.0, 2.23, 16.39], [3.81, 0.46, 16.39], [0.0, 8.55, 16.39], [3.81, 4.93, 16.39], [1.58, 0.0, 17.96], [2.23, 2.7, 17.96], [5.39, 2.7, 17.96], [6.05, 0.0, 17.96], [0.0, 4.04, 18.29], [3.81, 9.44, 18.29], [0.0, 9.44, 18.29], [3.81, 4.04, 18.29], [6.05, 8.09, 18.62], [5.39, 5.39, 18.62], [2.23, 5.39, 18.62], [1.58, 8.09, 18.62], [5.72, 1.35, 20.2], [1.91, 1.35, 20.2], [5.72, 6.74, 20.2], [1.91, 6.74, 20.2], [0.0, 2.7, 20.2], [3.81, 0.0, 20.2], [3.81, 7.63, 20.2], [0.0, 5.85, 20.2], [3.81, 3.16, 20.2], [0.0, 10.32, 20.2], [5.37, 5.33, 21.74], [6.15, 8.01, 21.91], [1.48, 8.01, 21.91], [2.26, 5.33, 21.74], [3.81, 9.37, 22.03], [0.0, 4.01, 22.22], [3.81, 3.99, 22.18], [7.62, 9.47, 22.02], [2.24, 2.61, 22.58], [1.75, 10.71, 22.17], [5.87, 10.71, 22.17], [5.39, 2.61, 22.58], [2.01, 6.6, 23.92], [5.61, 6.59, 23.92], [1.72, 1.05, 23.83], [5.9, 1.05, 23.83], [3.81, 8.16, 24.01], [0.0, 5.54, 23.95], [0.0, 2.16, 23.99], [3.81, 0.44, 23.97], [0.0, 10.23, 24.0], [3.81, 5.08, 23.99], [1.74, 0.39, 25.84], [5.89, 0.39, 25.84], [3.82, 9.67, 25.79], [0.0, 9.67, 26.07], [6.08, 8.3, 25.84], [1.55, 8.29, 25.84], [0.01, 4.37, 37.87], [1.92, 3.01, 38.12], [5.73, 5.71, 38.11], [5.73, 7.06, 36.03], [0.01, 5.66, 36.0], [0.01, 3.07, 36.0], [0.01, 4.36, 33.95], [5.73, 2.95, 33.97], [1.91, 5.78, 33.97], [5.73, 7.05, 31.93], [0.01, 5.65, 31.91], [0.0, 3.08, 31.91], [0.01, 4.36, 29.86], [5.72, 2.97, 29.86], [5.72, 5.75, 29.89], [5.76, 7.12, 27.91], [0.0, 5.7, 27.81], [0.0, 2.98, 27.89], [0.01, 9.76, 37.87], [1.92, 8.4, 38.12], [5.73, 0.32, 38.11], [5.73, 1.67, 36.03], [0.01, 0.27, 36.0], [0.01, 8.46, 36.0], [0.01, 9.76, 33.95], [5.73, 8.34, 33.97], [1.91, 0.39, 33.97], [5.73, 1.68, 31.92], [0.01, 0.29, 31.96], [0.01, 8.45, 31.96], [0.01, 9.77, 29.95], [5.73, 8.34, 29.87], [5.72, 0.4, 29.85], [5.75, 1.61, 27.86], [0.0, 0.08, 27.77], [7.62, 8.59, 27.91], [3.83, 4.37, 37.87], [5.73, 3.01, 38.12], [1.92, 5.71, 38.11], [1.92, 7.06, 36.03], [3.82, 5.66, 36.0], [3.82, 3.07, 36.0], [3.83, 4.36, 33.95], [1.92, 2.95, 33.97], [5.73, 5.78, 33.97], [1.92, 7.05, 31.93], [3.82, 5.64, 31.9], [3.82, 3.09, 31.9], [3.82, 4.37, 29.84], [1.91, 2.97, 29.86], [1.91, 5.75, 29.89], [1.88, 7.12, 27.91], [3.81, 5.76, 27.79], [3.81, 2.96, 27.84], [3.83, 9.76, 37.87], [5.73, 8.4, 38.12], [1.92, 0.32, 38.11], [1.92, 1.67, 36.03], [3.82, 0.27, 36.0], [3.82, 8.46, 36.0], [3.83, 9.76, 33.95], [1.92, 8.34, 33.97], [5.73, 0.39, 33.97], [1.92, 1.68, 31.92], [3.82, 0.28, 31.95], [3.82, 8.45, 31.95], [3.82, 9.76, 29.94], [1.91, 8.34, 29.87], [1.91, 0.4, 29.85], [1.89, 1.61, 27.86], [3.82, 0.23, 27.88], [3.81, 8.47, 27.91]], "relaxed_positions_A": [[5.93, 8.13, 6.69], [1.7, 8.14, 6.68], [3.81, 9.62, 6.91], [7.62, 9.26, 7.01], [1.49, 0.01, 7.23], [6.13, 0.01, 7.23], [1.93, 6.74, 8.69], [5.7, 6.74, 8.68], [1.81, 1.2, 8.85], [5.82, 1.2, 8.85], [3.81, 8.34, 8.72], [0.0, 5.55, 8.83], [0.0, 2.13, 8.78], [3.81, 0.68, 8.55], [0.0, 8.57, 8.84], [3.81, 5.23, 8.76], [1.6, 10.75, 10.37], [2.25, 2.71, 10.23], [5.37, 2.71, 10.22], [6.03, 10.75, 10.37], [7.62, 4.05, 10.53], [3.81, 9.31, 10.76], [7.62, 9.36, 10.75], [3.81, 4.12, 10.53], [6.03, 8.11, 11.01], [5.38, 5.39, 11.04], [2.24, 5.39, 11.04], [1.6, 8.11, 11.01], [5.72, 1.35, 12.57], [1.91, 1.35, 12.57], [5.72, 6.74, 12.57], [1.91, 6.74, 12.57], [0.0, 2.7, 12.57], [3.81, 0.0, 12.57], [3.81, 7.63, 12.57], [0.0, 5.85, 12.57], [3.81, 3.16, 12.57], [0.0, 10.32, 12.57], [5.39, 5.39, 14.15], [6.05, 8.09, 14.15], [1.58, 8.09, 14.15], [2.23, 5.39, 14.15], [3.81, 9.44, 14.48], [0.0, 4.04, 14.48], [3.81, 4.04, 14.48], [0.0, 9.44, 14.48], [2.23, 2.7, 14.81], [1.58, 0.0, 14.81], [6.05, 0.0, 14.81], [5.39, 2.7, 14.81], [1.91, 6.74, 16.39], [5.72, 6.74, 16.39], [1.91, 1.35, 16.39], [5.72, 1.35, 16.39], [3.81, 8.09, 16.39], [0.0, 5.39, 16.39], [0.0, 2.23, 16.39], [3.81, 0.46, 16.39], [0.0, 8.55, 16.39], [3.81, 4.93, 16.39], [1.58, 0.0, 17.96], [2.23, 2.7, 17.96], [5.39, 2.7, 17.96], [6.05, 0.0, 17.96], [0.0, 4.04, 18.29], [3.81, 9.44, 18.29], [0.0, 9.44, 18.29], [3.81, 4.04, 18.29], [6.05, 8.09, 18.62], [5.39, 5.39, 18.62], [2.23, 5.39, 18.62], [1.58, 8.09, 18.62], [5.72, 1.35, 20.2], [1.91, 1.35, 20.2], [5.72, 6.74, 20.2], [1.91, 6.74, 20.2], [0.0, 2.7, 20.2], [3.81, 0.0, 20.2], [3.81, 7.63, 20.2], [0.0, 5.85, 20.2], [3.81, 3.16, 20.2], [0.0, 10.32, 20.2], [5.36, 5.33, 21.72], [6.14, 8.02, 21.89], [1.48, 8.02, 21.89], [2.26, 5.33, 21.72], [3.81, 9.38, 22.06], [0.0, 4.0, 22.24], [3.81, 4.0, 22.21], [7.63, 9.47, 22.03], [2.24, 2.62, 22.57], [1.75, 10.72, 22.16], [5.88, 10.72, 22.16], [5.38, 2.62, 22.57], [2.01, 6.61, 23.96], [5.62, 6.61, 23.96], [1.72, 1.04, 23.84], [5.91, 1.04, 23.84], [3.81, 8.16, 24.01], [0.0, 5.56, 23.9], [0.0, 2.15, 23.94], [3.81, 0.43, 23.96], [0.0, 10.21, 23.99], [3.81, 5.1, 23.99], [1.72, 0.4, 25.82], [5.91, 0.4, 25.82], [3.81, 9.68, 25.84], [0.0, 9.66, 26.11], [6.09, 8.27, 25.83], [1.53, 8.27, 25.83], [0.01, 4.37, 37.75], [1.91, 3.02, 38.0], [5.72, 5.72, 37.99], [5.72, 7.07, 35.91], [0.0, 5.66, 35.89], [-0.0, 3.08, 35.89], [0.01, 4.37, 33.84], [5.72, 2.96, 33.86], [1.91, 5.78, 33.85], [5.72, 7.04, 31.87], [0.0, 5.66, 31.87], [0.0, 3.08, 31.87], [0.0, 4.36, 29.84], [5.72, 3.0, 29.84], [5.72, 5.73, 29.86], [5.75, 7.17, 27.99], [0.0, 5.76, 27.86], [0.0, 2.97, 27.87], [0.01, 9.76, 37.75], [1.91, 8.41, 38.0], [5.72, 0.33, 37.99], [5.72, 1.67, 35.91], [0.0, 0.27, 35.89], [-0.0, 8.47, 35.89], [0.01, 9.76, 33.84], [5.72, 8.35, 33.86], [1.91, 0.39, 33.85], [5.72, 1.7, 31.87], [0.0, 0.3, 31.9], [0.0, 8.45, 31.89], [0.0, 9.78, 29.9], [5.72, 8.39, 29.91], [5.72, 0.37, 29.88], [5.74, 1.57, 27.93], [0.0, 0.09, 27.82], [7.63, 8.59, 27.92], [3.82, 4.37, 37.75], [5.72, 3.02, 38.0], [1.91, 5.72, 37.99], [1.91, 7.07, 35.91], [3.81, 5.66, 35.89], [3.81, 3.08, 35.89], [3.82, 4.37, 33.84], [1.91, 2.96, 33.86], [5.72, 5.78, 33.85], [1.91, 7.04, 31.87], [3.82, 5.65, 31.86], [3.82, 3.08, 31.86], [3.82, 4.36, 29.83], [1.91, 3.0, 29.84], [1.91, 5.73, 29.86], [1.88, 7.17, 27.99], [3.81, 5.81, 27.84], [3.81, 2.93, 27.87], [3.82, 9.76, 37.75], [5.72, 8.41, 38.0], [1.91, 0.33, 37.99], [1.91, 1.67, 35.91], [3.81, 0.27, 35.89], [3.81, 8.47, 35.89], [3.82, 9.76, 33.84], [1.91, 8.35, 33.86], [5.72, 0.39, 33.85], [1.91, 1.7, 31.87], [3.82, 0.3, 31.89], [3.82, 8.44, 31.89], [3.82, 9.77, 29.91], [1.91, 8.39, 29.91], [1.91, 0.37, 29.88], [1.89, 1.57, 27.93], [3.81, 0.24, 27.91], [3.81, 8.46, 27.93]], "largest_force_eV_per_A": 0.043}, "notes_on_the_results": {"warnings": ["La₂Zr₂O₇'s bare levels, and so the dipole, are those of its partly filled plane, and may be far from a real surface's. So may the line-up, where the crystals hardly bond.", "The joined cell has rearranged, moving an atom of O in La₂Zr₂O₇ by 1.7 Å, and another search could end elsewhere."]}, "run_times": ["structure search with the learned potential PET-MAD and D3 (182 atoms): 422 s on 16 vCPUs (Intel Xeon).", "r²SCAN+rVV10 potentials and edges of a bulk crystal in our DFT code (22 atoms): 9 s on 16 vCPUs (AMD EPYC).", "HSE06 band edges of a bulk crystal in our DFT code (22 atoms): 13 s on 60 vCPUs (AMD EPYC).", "r²SCAN+rVV10 relaxation of a slab in our DFT code, 3 runs (72 to 182 atoms): 69 to 1,011 s each on 16 vCPUs (AMD EPYC, Intel Xeon).", "r²SCAN+rVV10 single point of a slab in our DFT code, 3 runs (72 to 182 atoms): 57 to 867 s each on 16 vCPUs (AMD EPYC, Intel Xeon)."]}